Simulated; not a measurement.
{"property": "segregation of a dopant, solute or vacancy to a planar fault", "host": "W", "host_structure": "bcc", "fault": "coherent twin boundary on (1 1 2)", "guest": "Ti on a site of W", "series": ["Guests on sites of W at the coherent twin boundary on (1 1 2) in bcc W"], "definition": "A segregation energy is that of the cell with the guest at a site, less that with it at the reference, 9.1 Å from the fault's middle. A negative one means that the fault binds the guest. The crystal is mirrored across the boundary.", "method": "r²SCAN, with plane waves and PAW, in a fixed periodic cell of 168 sites, in which the faults lie 18 Å apart and the guest 9.0 Å from its images. The learned potential PET-MAD, which knows no charge, relaxed 15 starts, with the guest or its neighbours pushed off each site. r²SCAN relaxed every atom, from each ideal site, keeping each start's symmetry, with each grain's centre held sideways, and also the joint centre of the two twin planes. The plane waves faded out smoothly about a cutoff of 360 eV, with Gaussian smearing of 0.2 eV, and energies are taken to zero width. It was relaxed on 4×4×1 k-points, and its energy is on 7×7×2. The DFT code's search for lower electronic states ran on each final structure, on the coarser mesh, and included magnetic ones. PBEsol and RPBE repeated the main sites as single points on r²SCAN's structures, at 330 and 330 eV. The structures were scaled by 0.995 for PBEsol and 1.009 for RPBE, which brings the pure host to that functional's own volume. There is no spin–orbit coupling, and no vibration or temperature. Neighbours are listed out to 3.35 Å, or to 1.22 times the nearest one's distance if that is more.", "known_errors": "These segregation energies haven't been checked against measurements. Wider or longer cells, or denser k-meshes, moved the energies of ten substitutional solutes in nonmagnetic elemental metals by 0.005 eV (5%) on average, and at most by 0.02. Larger cells weren't tried in compounds. A search with three times the starts and no symmetry changed one of 13 cases drawn at random, none of them an interstitial, by over 0.01 eV. That was Ni in TiN, by 0.06, which can leave its site in several directions. A metal's expansion is an estimate, corrected by the finer mesh's stress and a guessed stiffness, and can differ by 0.05 Å from its relaxed structure's.", "segregation_energy_on_the_site_nearest_the_fault's_middle_eV": {"r2SCAN": 0.097, "PBEsol": 0.144, "RPBE": 0.115}, "agreement": "The methods agree on the sign. They span 0.047, or 40% of their mean size.", "sites": [{"height_ang": 0.0, "segregation_energy_eV": {"r2SCAN": 0.097, "PBEsol": 0.144, "RPBE": 0.115}, "r2SCAN": {"without_the_guest": {"neighbours_ang": "2 W at 2.744, 6 W at 2.787, 4 W at 3.190, 2 W at 3.215", "bader_charge_e": 0.02}, "neighbours_ang": "1 W at 2.757, 1 W at 2.768, 2 W at 2.784, 4 W at 2.798, 4 W at 3.177, 2 W at 3.212", "move_off_the_site_ang": 0.01, "bader_charge_e": 1.3, "segregation_on_the_coarser_mesh_eV": 0.093}}, {"height_ang": -1.37, "segregation_energy_eV": {"r2SCAN": 0.127, "PBEsol": 0.172, "RPBE": 0.145}, "r2SCAN": {"without_the_guest": {"neighbours_ang": "1 W at 2.721, 2 W at 2.729, 3 W at 2.743, 2 W at 2.788, 1 W at 3.154, 2 W at 3.161, 2 W at 3.190", "bader_charge_e": -0.02}, "neighbours_ang": "2 W at 2.728, 2 W at 2.737, 1 W at 2.747, 1 W at 2.790, 2 W at 2.821, 1 W at 3.119, 2 W at 3.159, 2 W at 3.173", "move_off_the_site_ang": 0.05, "bader_charge_e": 1.25, "segregation_on_the_coarser_mesh_eV": 0.121}}, {"height_ang": -2.63, "segregation_energy_eV": {"r2SCAN": 0.138}, "r2SCAN": {"without_the_guest": {"neighbours_ang": "2 W at 2.729, 3 W at 2.743, 2 W at 2.752, 1 W at 2.785, 4 W at 3.163, 1 W at 3.172, 1 W at 3.215", "bader_charge_e": 0.0}, "neighbours_ang": "2 W at 2.740, 2 W at 2.748, 1 W at 2.757, 2 W at 2.764, 1 W at 2.800, 2 W at 3.150, 2 W at 3.157, 1 W at 3.166, 1 W at 3.202", "move_off_the_site_ang": 0.01, "bader_charge_e": 1.27, "segregation_on_the_coarser_mesh_eV": 0.127}}, {"height_ang": -7.81, "segregation_energy_eV": {"r2SCAN": 0.014}, "r2SCAN": {"without_the_guest": {"neighbours_ang": "7 W at 2.745, 1 W at 2.749, 6 W at 3.170", "bader_charge_e": 0.0}, "neighbours_ang": "8 W at 2.755, 4 W at 3.159, 2 W at 3.163", "move_off_the_site_ang": 0.0, "bader_charge_e": 1.28, "segregation_on_the_coarser_mesh_eV": 0.012}}, {"height_ang": -9.11, "role": "the reference", "stands_at_eV": 0.0, "r2SCAN": {"without_the_guest": {"neighbours_ang": "8 W at 2.745, 6 W at 3.169", "bader_charge_e": 0.0}, "neighbours_ang": "8 W at 2.755, 6 W at 3.161", "move_off_the_site_ang": 0.0, "bader_charge_e": 1.28}}], "relaxation_volume_at_the_reference_from_the_cell's_pressure_r2SCAN_ang3": -0.4, "clean_fault_r2SCAN": {"energy_mJ_per_m2": 827, "expansion_along_the_normal_ang": 0.09, "volume_for_each_site_ang3": 16.0}, "perfect_crystal_r2SCAN": {"space_group": "Im-3m (229)", "unstrained_cell_to_which_the_indices_refer": {"a_ang": 3.169, "b_ang": 3.169, "c_ang": 3.169, "alpha": 90.0, "beta": 90.0, "gamma": 90.0}, "bulk_modulus_at_fixed_shape_and_sites_GPa": 319}, "structures_r2SCAN": {"about": "The atoms are those nearest the guest, in Å from it, with z along the fault's normal.", "cell_ang": [[0.0, -8.963, 0.0], [8.233, 4.482, 0.0], [0.0, 0.0, 36.425]], "at_a_height_of_0.0_ang": ["Ti 0.000 0.000 0.000", "W -2.757 0.000 0.000", "W 2.768 0.000 0.000", "W -0.894 0.000 -2.637", "W -0.894 0.000 2.637", "W 0.945 -2.248 -1.371", "W 0.945 -2.248 1.371", "W 0.945 2.248 -1.371", "W 0.945 2.248 1.371", "W -1.799 2.234 -1.365", "W -1.799 2.234 1.365", "W -1.799 -2.234 -1.365", "W -1.799 -2.234 1.365", "W 1.844 0.000 -2.631", "W 1.844 0.000 2.631", "W 0.006 4.482 0.000", "W -3.643 0.000 -2.637", "W -3.643 0.000 2.637", "W 3.686 -2.238 -1.371", "W 3.686 -2.238 1.371", "W 3.686 2.238 -1.371", "W 3.686 2.238 1.371", "W 0.033 -2.244 -3.935", "W 0.033 -2.244 3.935", "W 0.033 2.244 -3.935", "W 0.033 2.244 3.935"], "at_the_reference": ["Ti 0.000 0.000 0.000", "W 2.753 0.000 -0.001", "W -2.753 0.000 0.001", "W -0.917 2.251 1.298", "W -0.921 0.000 -2.596", "W 0.921 0.000 2.596", "W 0.917 2.251 -1.298", "W -0.917 -2.251 1.298", "W 0.917 -2.251 -1.298", "W -1.819 0.000 2.582", "W 1.819 0.000 -2.582", "W -1.828 2.234 -1.291", "W 1.828 2.234 1.291", "W -1.828 -2.234 -1.291", "W 1.828 -2.234 1.291", "W -3.656 -2.241 1.296", "W 3.656 2.241 -1.296", "W -3.656 2.241 1.296", "W 3.656 -2.241 -1.296", "W 0.000 -4.482 0.000", "W 0.007 2.243 3.885", "W -0.007 2.243 -3.885", "W 0.007 -2.243 3.885", "W -0.007 -2.243 -3.885", "W 3.667 0.000 2.589", "W -3.667 0.000 -2.589"]}, "run_times": ["r²SCAN relaxation of the perfect crystal, in the DFT code (1 atoms): 11 s on 8 vCPUs (AMD EPYC).", "a search of a boundary's structures on the learned potential PET-MAD (28 atoms): 39 s on 16 vCPUs (Intel Xeon).", "r²SCAN relaxation of a fault, with single points of it and of the perfect crystal, in the DFT code (28 atoms): 978 s on 16 vCPUs (AMD EPYC).", "a search of a guest's sites and forms on the learned potential PET-MAD (168 atoms): 30 s on 16 vCPUs (Intel Xeon).", "r²SCAN runs of the wide cell without a guest, in the DFT code, 2 runs (168 atoms): 105 to 742 s each on 16 vCPUs (AMD EPYC).", "r²SCAN relaxation and single point of a guest at one site, in the DFT code, 5 runs (168 atoms): 1,344 to 3,009 s each on 32 vCPUs (AMD EPYC 9755, Intel Xeon).", "PBEsol search for the perfect crystal's volume, in the DFT code (1 atoms): 5 s on 8 vCPUs (AMD EPYC).", "PBEsol single points on r²SCAN's structures, in the DFT code, 3 runs (168 atoms): 1,737 to 2,286 s each on 16 vCPUs (Intel Xeon, Intel Xeon 6975P-C, Intel Xeon Platinum 8488C).", "RPBE search for the perfect crystal's volume, in the DFT code (1 atoms): 5 s on 8 vCPUs (AMD EPYC).", "RPBE single points on r²SCAN's structures, in the DFT code, 3 runs (168 atoms): 1,089 to 4,466 s each on 16 vCPUs (AMD EPYC, AMD EPYC 9755, Intel Xeon)."]}